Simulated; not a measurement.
{"property": "nucleation of a metal on a surface: a small cluster, flat against heaped", "metal": "Mo", "atoms": 3, "substrate": "α-cristobalite SiO₂(101) with 4.9 single silanols per nm²", "series": ["Mo clusters on α-cristobalite SiO₂(101) with 4.9 single silanols per nm², by the number of atoms", "Clusters of 3 atoms on α-cristobalite SiO₂(101) with 4.9 single silanols per nm², by the metal", "Clusters of 3 Mo atoms, by the substrate"], "slab": "The slab was cut from the bulk crystal, with two sheets of tetrahedra. Its lowest layers are held at the bulk's places, and their cut bonds are capped with H. Its top was annealed with the learned potential PET-MAD-S 1.6, and r²SCAN+rVV10 then chose among several forms. Its cell has 112 atoms.", "method": "Plane-wave PAW DFT, with a dipole correction, a 2×2 k-mesh and 0.03 eV of Gaussian smearing, from which the energies are extrapolated to none. r²SCAN+rVV10 (cutoff 570 eV) chose the structures. PBEsol (510 eV) and rev-vdW-DF2 (510 eV) relaxed those again wherever they give a value, with no wider search. All are on r²SCAN+rVV10's lattice. In the DFT code each final energy had a search for lower electronic states with collinear spins, which doesn't try every magnetic order. There is no spin–orbit, zero-point or thermal term, and no vibrations were calculated. The free atom is in each method's lowest state, which needn't be the real atom's.", "search": "The learned potentials PET-MAD-S v1.6.0 and PET-OMat-S v1.0.0 (with D3) and a third one relaxed 390 random, grown and altered starts, and any that split or came within 4.3 Å of its periodic image was dropped. r²SCAN+rVV10 at 450 eV on a 1×1 k-mesh shifted off Γ began to relax 21 of their low structures, and went on with 7, of which 4 had the full settings. A potential also chose some of the relaxations' steps, but every structure here ends on DFT's own forces (at most 0.06 eV/Å, or 0.08 in the other relaxed methods).", "definitions": "A cluster is heaped if an atom sits on top of others, or stands over 1.2 Å above one and clearly further from the slab, so an upright one counts. Any other is called flat, and can be tilted, puckered or even three-dimensional. Either may be a saddle. One under which a bond of the slab has parted counts apart, as reacted. Reactions, alloying and defects weren't searched for. But for their difference, the energies are of the lower of flat and heaped, and a positive binding is a gain.", "known_errors": "This method missed our own marks against measurements. In r²SCAN+rVV10, dimers' binding on metals had a median error of 47% (0.09 eV; always guessing the measured median gives 34%), too strong in 6 of 14, with the right sign in 10 of 11 changes over 0.1 eV. Lone atoms' binding, nearly all on metals, had a median error of 26% (0.53 eV; always guessing the measured median gives 15%), too strong in 21 of 26, with the right sign in 48 of 62 changes over 0.1 eV. Whether the flat cluster of six is the lower gave the observed wetting in 50 of 59 pairs, and wrongly said 'wets' in 9 and 'does not wet' in 0, while guessing that metals alone are wetted gets 50. No nitride, silica or passivated face was among these. A search of twice the effort from another seed, on 25 random pairs of this sort, ended over 0.1 eV lower for 8 of 129 structures and as much higher for 1 (by at most 1.2 eV, or 11% of that one's binding against free atoms). It found 6 forms that the first hadn't, and missed 3. With a denser mesh (and a metal one layer thicker) or a wider sheet, the binding per atom of 12 clusters of four against free atoms moved by at most 0.09 eV (2%). Heaped less flat moved by at most 0.11 eV (10% of its mean size), but for one case whose new search missed the lowest heap, by 2.0 eV.", "doubts": ["Some of these results are doubtful; see the notes after them."], "note": "Its flat form's atoms differ in height by 1.0 Å, so that form isn't a level layer.", "energies_eV": {"heaped less flat, for the whole cluster (positive if flat is lower)": {"r²SCAN+rVV10": 0.13, "PBEsol": 0.34, "rev-vdW-DF2": 0.21}, "binding per atom, against lone adatoms": {"r²SCAN+rVV10": 1.57, "PBEsol": 2.83, "rev-vdW-DF2": 2.58}, "binding of the last atom, against a lone adatom": {"r²SCAN+rVV10": 1.86, "PBEsol": 3.49, "rev-vdW-DF2": 3.05}, "energy per atom over the bulk metal": {"r²SCAN+rVV10": 4.04, "PBEsol": 3.99, "rev-vdW-DF2": 3.84}, "binding per atom, against free atoms": {"r²SCAN+rVV10": 1.95, "PBEsol": 3.13, "rev-vdW-DF2": 2.92}}, "agreement_on_the_sign": {"heaped less flat, for the whole cluster (positive if flat is lower)": "all 3 methods agree", "binding per atom, against lone adatoms": "all 3 methods agree"}, "reacted_over_the_lowest_intact_in_r²SCAN+rVV10_eV": -2.27, "structures_in_r²SCAN+rVV10": {"surface_cell_ang": [[12.86, 0.0], [-2.05, 12.69]], "flat": {"shape": "planar", "raised_atoms": 0, "distances_between_neighbours_ang": [2.14, 2.21, 2.45], "each_atom's_nearest_in_the_slab_ang": ["O 2.33", "O 2.25", "O 2.17, Si 2.47"], "heights_over_the_clean_slab's_highest_atom_but_H_ang": [1.59, 1.39, 0.58], "largest_move_of_a_slab_atom_but_H_ang": 1.09, "bader_charge_e": 0.92, "atoms'_Hirshfeld_moments_muB": [0.5, 0.3, -0.8], "moment_of_the_cell_muB": 0.0, "highest_filled_and_lowest_empty_level_on_the_mesh_from_the_vacuum_eV": [-4.12, -3.12], "binding_within_the_cluster_lifted_off_and_frozen_eV": 4.1, "binding_of_that_frozen_cluster_to_the_slab_eV": 1.74, "distance_to_its_periodic_image_ang": 10.7, "atoms_from_its_middle_ang": ["Mo 0.93 -0.89 0.40", "Mo -1.13 -0.34 0.20", "Mo 0.21 1.22 -0.61"], "nearest_slab_atoms_ang": ["O -0.14 2.24 -2.49", "O -2.66 -0.23 -1.45", "O 1.92 -2.41 -1.06", "Si -1.63 1.05 -2.25", "H -1.02 -2.78 -0.91", "H -2.80 -1.05 -1.95", "H 1.81 -3.37 -0.96", "O -1.79 -3.08 -1.43", "O 1.04 -0.96 -3.06"]}, "heaped": {"shape": "planar", "raised_atoms": 1, "distances_between_neighbours_ang": [2.1, 2.24, 2.37], "each_atom's_nearest_in_the_slab_ang": ["O 2.29, O 2.35", "H 2.45", "H 3.58"], "heights_over_the_clean_slab's_highest_atom_but_H_ang": [0.89, 1.9, 2.98], "largest_move_of_a_slab_atom_but_H_ang": 0.22, "bader_charge_e": 0.22, "atoms'_Hirshfeld_moments_muB": [-0.1, 1.6, 0.4], "moment_of_the_cell_muB": 2.0, "highest_filled_and_lowest_empty_level_on_the_mesh_from_the_vacuum_eV": [-3.37, -2.41], "binding_within_the_cluster_lifted_off_and_frozen_eV": 4.1, "binding_of_that_frozen_cluster_to_the_slab_eV": 1.61, "distance_to_its_periodic_image_ang": 10.8, "atoms_from_its_middle_ang": ["Mo 0.74 0.23 -1.03", "Mo -1.33 -0.33 -0.02", "Mo 0.59 0.10 1.05"], "nearest_slab_atoms_ang": ["O 2.03 -1.24 -2.21", "O 1.65 2.22 -1.89", "H -1.58 1.60 -1.52", "H 1.98 2.62 -1.08", "H 2.95 -1.26 -1.88", "O -1.16 -0.02 -3.77"]}, "reacted": {"shape": "planar", "distances_between_neighbours_ang": [2.08, 2.23, 2.36], "each_atom's_nearest_in_the_slab_ang": ["H 1.77, O 2.05, O 2.27", "O 2.28", "H 2.08"], "heights_over_the_clean_slab's_highest_atom_but_H_ang": [0.85, 1.41, 2.89], "slab_bonds_parted": {"H–O": 1}, "largest_move_of_a_slab_atom_but_H_ang": 0.44, "bader_charge_e": 1.19, "atoms'_Hirshfeld_moments_muB": [0.0, 0.0, 0.0], "moment_of_the_cell_muB": 0.0, "highest_filled_and_lowest_empty_level_on_the_mesh_from_the_vacuum_eV": [-3.93, -2.37], "distance_to_its_periodic_image_ang": 10.6, "atoms_from_its_middle_ang": ["Mo 0.12 -1.05 -0.87", "Mo 0.07 1.24 -0.31", "Mo -0.19 -0.19 1.17"], "nearest_slab_atoms_ang": ["H -0.03 -2.16 0.51", "O -1.42 -1.69 -2.06", "O 2.10 -1.70 -1.76", "O -1.68 2.05 -1.52", "H -2.49 1.56 -1.33", "O 0.89 -0.07 -3.42", "H 2.29 -2.65 -1.77", "Si 2.29 -0.84 -3.16", "Si -1.60 -2.37 -3.47"]}}, "lone_adatom": {"binding_against_the_free_atom_eV": {"r²SCAN+rVV10": 0.38, "PBEsol": 0.3, "rev-vdW-DF2": 0.34}, "in_r²SCAN+rVV10": {"each_atom's_nearest_in_the_slab_ang": ["O 2.51, H 2.56, O 2.85"], "heights_over_the_clean_slab's_highest_atom_but_H_ang": [1.02], "largest_move_of_a_slab_atom_but_H_ang": 0.31, "bader_charge_e": 0.17, "atoms'_Hirshfeld_moments_muB": [5.4], "moment_of_the_cell_muB": 6.0, "highest_filled_and_lowest_empty_level_on_the_mesh_from_the_vacuum_eV": [-3.98, -1.86]}}, "free_atom's_unpaired_electrons": {"r²SCAN+rVV10": 6.0, "PBEsol": 6.0, "rev-vdW-DF2": 6.0, "HSE06+D3(BJ)": 6.0}, "bulk_metal_cohesive_energy_eV": {"r²SCAN+rVV10": 5.99, "PBEsol": 7.12, "rev-vdW-DF2": 6.76}, "clean_slab_in_r²SCAN+rVV10": {"band_edges_from_the_vacuum_on_a_2x2_mesh_through_Gamma_eV": [-8.31, -1.59]}, "other_runs": "Those of the lone adatom, the clean slab and the other references are in this pair's record of two atoms, and each smaller cluster's in its own.", "notes_on_the_results": {"doubts": ["Under the flat cluster of 2, a slab atom over 4.5 Å away moved by 1.4 Å, so its energy may include a change of the surface itself.", "With 1, 2 and 3 Mo a reacted structure lies lower in r²SCAN+rVV10, so the intact ones that the energies use are only metastable.", "The program questioned the state or energy of the lone adatom in HSE06+D3(BJ) (dispersion_reference_change)."]}, "run_times": ["relaxations with a learned potential, and not DFT, 4 runs (115 atoms): 1 to 45 s each on one shared H100.", "search for a cluster's structures on the learned potential PET-MAD-S v1.6.0 (115 atoms): 729 s on 8 vCPUs (Intel Xeon).", "search for a cluster's structures on the learned potential PET-OMat-S v1.0.0 (115 atoms): 1,473 s on 8 vCPUs (AMD EPYC).", "r²SCAN+rVV10 points of a first look at a cluster, in the DFT code, 10 runs (115 atoms): 181 to 789 s each on 8 vCPUs (AMD EPYC, Intel Xeon).", "r²SCAN+rVV10 points of a first look at a cluster (first steps chosen on PET-OMat-S v1.0.0, corrected to them), in the DFT code, 6 runs (115 atoms): 185 to 286 s each on 8 vCPUs (AMD EPYC).", "r²SCAN+rVV10 points of a first look at a cluster (first steps chosen on PET-MAD-S v1.6.0, corrected to them), in the DFT code, 5 runs (115 atoms): 224 to 336 s each on 8 vCPUs (AMD EPYC).", "r²SCAN+rVV10 points that relax a cluster, in the DFT code, 6 runs (115 atoms): 165 to 625 s each on 8 vCPUs (AMD EPYC).", "r²SCAN+rVV10 points that relax a cluster (first steps chosen on PET-MAD-S v1.6.0, corrected to them), in the DFT code (115 atoms): 229 s on 8 vCPUs (AMD EPYC).", "r²SCAN+rVV10 points that relax a cluster, with the search for lower states, in the DFT code, 4 runs (115 atoms): 354 to 838 s each on 16 vCPUs (AMD EPYC).", "PBEsol points that relax a cluster, with the search for lower states, in the DFT code, 2 runs (115 atoms): 248 to 347 s each on 16 vCPUs (AMD EPYC).", "rev-vdW-DF2 points that relax a cluster, with the search for lower states, in the DFT code, 2 runs (115 atoms): 291 to 613 s each on 16 vCPUs (AMD EPYC).", "r²SCAN+rVV10 single points of a cluster lifted off its slab, with the search for lower states, in the DFT code, 2 runs (3 atoms): 106 to 163 s each on 8 vCPUs (AMD EPYC)."]}